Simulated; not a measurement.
{"kind": "a ferroelectric domain wall", "material": "HfO₂", "phase": "the polar orthorhombic phase (Pca2₁), with its long axis a, its polar and spacer layers of oxygen stacked along b, and its polar axis c. Its non-polar parent is taken as the cubic fluorite", "condition": "a bulk crystal strained across its polar axis, by +1% in both directions, with c relaxed, as in a film", "wall": "180° wall on (100), with the tetragonal pattern kept and the polar layers shifted by half a cell", "domains": "B is A under the operation (a,−b,−c) about a cation's site of the cubic fluorite. The tetragonal pattern is the oxygen columns' alternating shift along a.", "route": "As the wall moves, each oxygen stays within its own tetrahedron of cations.", "method": "Plane-wave PAW DFT at 0 K, with no applied field and no zero-point energy, in the DFT code, whose builds are named with the runs below. The main method is r²SCAN+rVV10, on whose forces the structures were relaxed. The periodic cell has 120 sites and two walls, and is 53 Å long. The learned potential PET-MAD proposed some starts and steps.", "no_result": "On relaxing in r²SCAN+rVV10, the domains didn't keep their structure. The wall or the domains' own phase may be unstable, or the wall too thick for this cell.", "run_times": ["r²SCAN+rVV10 relaxation of the unit cell, with starts or steps proposed by the learned potential PET-MAD, and its Berry phases, 2 runs (12 atoms): 72 to 73 s each on 8 vCPUs (AMD EPYC).", "r²SCAN+rVV10 relaxations and elastic bands of a clean wall in the DFT code, with starts or steps proposed by the learned potential PET-MAD and a rough term for long-range fields (120 atoms): 1,257 s on 16 vCPUs (AMD EPYC).", "r²SCAN relaxation of the unit cell, with starts or steps proposed by the learned potential PET-MAD, and its Berry phases, 2 runs (12 atoms): 61 to 86 s each on 8 vCPUs (AMD EPYC).", "r²SCAN relaxations and elastic bands of a clean wall in the DFT code, with starts or steps proposed by the learned potential PET-MAD and a rough term for long-range fields (120 atoms): 922 s on 16 vCPUs (AMD EPYC).", "PBEsol relaxation of the unit cell, with starts or steps proposed by the learned potential PET-MAD, and its Berry phases, 2 runs (12 atoms): 63 to 69 s each on 8 vCPUs (AMD EPYC).", "PBEsol relaxations and elastic bands of a clean wall in the DFT code, with starts or steps proposed by the learned potential PET-MAD and a rough term for long-range fields (120 atoms): 709 s on 16 vCPUs (AMD EPYC)."]}